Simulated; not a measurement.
{"title": "Diffusion of Pt through NbO-type WN, as an interstitial", "series": ["Guests in NbO-type WN, between the sites", "Pt in conducting nitrides, between the sites"], "method": "Plane-wave PAW DFT in our DFT code, in a neutral periodic cell of the ideal crystal, of fixed size, at 0 K, with no zero-point energy or spin–orbit coupling. The learned potentials PET-MAD-S 1.6 and PET-OMat-S 1.0 proposed starting structures, and give none of the values. r²SCAN relaxed them with quicker settings: a 2×2×2 k-mesh, a smearing of 0.2 eV, coarser grids, larger cores for a host's late metals, and plane waves that fade out around 390 eV. r²SCAN's energies are single points at those structures, on a 6×6×6 mesh (interpolated from a coarser one) with that cutoff at 570 eV and a search for lower electronic and magnetic states, and are extrapolated from a smearing of 0.1 eV to none. PBEsol, RPBE and optB86b-vdW gave single points on the coarse mesh, with spin only where r²SCAN has moments and with those structures stretched to each one's own lattice, and take r²SCAN's correction for the mesh.", "search": "As the barrier was high, each potential led a search of its own. In the one that is kept, the potential found 28 forms and tried 102 paths between them. Over both, r²SCAN made 50 relaxations, screened the saddles that could matter by single points, and made 16 climbing-image elastic bands, from bent starts. No saddle's vibrations were calculated. The search lets the guest push out a host atom that stays near, but adds no other defect to the ideal crystal. This is diffusion through the perfect lattice, while in a real film grain boundaries are often much faster.", "definitions": "The migration barrier is the highest saddle of the lowest path found on which the guest can travel without end, over the defect's lowest form. The highest saddle over the guest's own element is the solution energy plus the barrier. The guest comes from face-centred cubic Pt. A relaxation volume is by how much the defect would swell a free crystal, and directions are on the conventional cell's three axes.", "known_errors": "Interstitials' barriers in compounds haven't been checked against measurements. In tests, a final mesh 1.6 times as dense moved 9 barriers by 0.01 eV on average (0.4% of their size, and 0.03 eV at most), and 21 vacancies' formation energies by 0.03 eV on average (1.4% of their size, and 0.13 eV at most). Cells of twice the size moved 14 barriers by 0.09 eV on average (3.0% of their size, and 0.39 eV at most), and 12 vacancies' formation energies by 0.07 eV on average (2.3% of their size, and 0.29 eV at most). VASP in our DFT code's place moved 7 barriers by 0.01 eV on average (0.3% of their size, and 0.02 eV at most), and 4 vacancies' formation energies by 0.01 eV on average (0.3% of their size, and 0.02 eV at most). The search can miss a lower path or form. Of 53 routes that a test searched again, twice as hard and with other potentials, 4 ended with a saddle or a resting form over 0.1 eV lower, and 2 with one that much higher, by up to 23% of the barrier. ", "host": {"name": "NbO-type WN", "structure": "NbO type, which is rock salt with ordered vacancies on a quarter of both sites", "space_group": "Pm-3m (221)", "r²SCAN lattice constants, Å": [4.101, 4.101, 4.101], "r²SCAN bulk modulus, GPa": 371, "supercell": "96 sites, at least 11.6 Å from their images", "formation energy, eV per atom": {"r²SCAN": -0.48, "PBEsol": -0.55, "RPBE": -0.24, "optB86b-vdW": -0.54}, "r²SCAN mean Bader charges, e": {"W": 1.51, "N": -1.51}, "r²SCAN chemical potentials, in eV from the pure elements'": {"W-rich": {"W": 0.0, "N": -0.96}, "N-rich": {"W": -0.96, "N": 0.0}}}, "values": {"migration barrier, eV": {"r²SCAN": 3.89, "PBEsol": 4.49, "RPBE": 3.79, "optB86b-vdW": 4.06}, "solution energy, eV": {"r²SCAN": 4.07, "PBEsol": 3.49, "RPBE": 3.99, "optB86b-vdW": 3.66}, "highest saddle over the guest's own element, eV": {"r²SCAN": 7.96, "PBEsol": 7.98, "RPBE": 7.78, "optB86b-vdW": 7.72}, "directions": "That barrier is for travel in all three dimensions.", "with the guest never resting on a host atom's site": {"lowest such form over the lowest of all, eV": {"r²SCAN": 0.36, "PBEsol": 1.0, "RPBE": 0.58, "optB86b-vdW": 0.73}, "migration barrier from that form, eV": {"r²SCAN": 3.54, "PBEsol": 3.49, "RPBE": 3.21, "optB86b-vdW": 3.33}}, "agreement": "r²SCAN, PBEsol, RPBE and optB86b-vdW put the migration barrier from 3.79 to 4.49 eV, a spread of 18% of r²SCAN's value."}, "rates": {"about": "Each is log₁₀ of a rate in s⁻¹, as ν exp(−E/kT) with that functional's energy. ν is 4.5 THz, the frequency in a sine-shaped well of the limiting hop's r²SCAN height, length and mass. That leaves out the entropy and the number of equivalent hops, which can add two or more decades, and an error of 0.1 eV is 0.75 decades at 400 °C.", "one interstitial's passages over the highest saddle": {"100 °C": {"r²SCAN": -39.9, "PBEsol": -48.0, "RPBE": -38.5, "optB86b-vdW": -42.1}, "400 °C": {"r²SCAN": -16.5, "PBEsol": -21.0, "RPBE": -15.7, "optB86b-vdW": -17.7}, "800 °C": {"r²SCAN": -5.6, "PBEsol": -8.4, "RPBE": -5.1, "optB86b-vdW": -6.4}}}, "the lowest form, in r²SCAN": {"form": "The guest is on a site of W, 0.07 Å from its centre. An atom of W (3.2 Å from the guest) lies off the sites, 2.12 Å from an atom of N.", "guest's nearest atoms' distances, Å": {"N": [2.05, 2.05, 2.11, 2.11]}, "guest's Bader charge, e": 0.39, "guest's Bader volume, Å³": 14.7, "guest's moment, μB": 0.0, "relaxation volume, Å³": 8.6, "atoms around the guest (x y z from it, Å)": "N -0.05 -2.05 0.00; N 2.05 0.05 0.00; N -2.11 0.12 0.00; N -0.12 2.11 0.00; W 2.04 0.04 -2.03; W -0.04 -2.05 -2.03; W 2.04 0.04 2.04; W -0.04 -2.04 2.04; W 0.00 2.15 -2.10; W -2.15 0.00 -2.10; W 0.00 2.15 2.10; W -2.15 0.00 2.10; W -2.27 2.26 0.00; N 2.00 -2.00 -2.04; N 2.00 -2.00 2.04"}, "the highest saddle, in r²SCAN": {"on a hop in which": "the guest moves 2.09 Å", "guest's nearest atoms' distances, Å": {"W": [2.37, 2.37, 2.38, 2.38], "N": [2.92, 2.92, 2.92, 2.92, 2.95, 2.95, 2.96, 2.96, 2.99]}, "guest's Bader charge, e": -0.91, "guest's Bader volume, Å³": 18.6, "guest's moment, μB": 0.0, "relaxation volume, Å³": 20.0, "atoms around the guest (x y z from it, Å)": "W 2.36 0.00 -0.10; W -0.09 0.00 2.37; W -2.38 0.00 0.03; W 0.02 0.00 -2.38; N 0.01 -2.04 -2.09; N -2.09 -2.04 0.01; N 0.01 2.04 -2.09; N -2.09 2.04 0.01; N 2.12 2.05 0.02; N 2.12 -2.05 0.02; N 0.01 -2.05 2.13; N 0.01 2.05 2.13; N 2.12 0.00 2.11"}, "path": {"about": "Energies here are r²SCAN's with the quicker settings, over form A, which is the lowest with the final ones. These hops can be repeated without end, and each round advances the guest by 4.1 Å along [0 1 0] on average.", "forms": {"A": {"energy, eV": 0.0, "form": "The guest is on a site of W, 0.07 Å from its centre. An atom of W (3.2 Å from the guest) lies off the sites, 2.12 Å from an atom of N."}, "B": {"energy, eV": 0.33, "form": "The guest lies off the sites, 1.04 Å from the nearest. Empty or shared site: N (1.0 Å from the guest). An atom of N (3.1 Å from the guest) lies off the sites, 2.19 Å from an atom of W."}, "C": {"energy, eV": 1.84, "form": "The guest lies off the sites, 1.48 Å from the nearest."}}, "hops": [{"from": "B", "to": "C", "in which": "an atom of N moves 2.89 Å and the guest moves 1.15 Å", "top, eV": 3.6}, {"from": "C", "to": "B", "in which": "an atom of N moves 2.89 Å and the guest moves 1.15 Å", "top, eV": 3.6}, {"from": "B", "to": "B", "in which": "the guest moves 2.09 Å", "top, eV": 3.9}]}, "run_times": ["r²SCAN relaxation of the perfect supercell, in our DFT code (96 atoms): 46 s on 16 vCPUs (AMD EPYC).", "r²SCAN single points at the full cutoff, on the fine mesh with a search for lower electronic states, and on the coarse mesh, in our DFT code, 4 runs (96 to 97 atoms): 995 to 2,065 s each on 16 vCPUs (AMD EPYC, Intel Xeon, Intel Xeon 6975P-C).", "single points in PBEsol, RPBE, optB86b-vdW, in our DFT code, 2 runs (96 to 97 atoms): 148 to 814 s each on 8 vCPUs (AMD EPYC, Intel Xeon).", "relaxations of a reference crystal or molecule in each functional, in our DFT code, 8 runs (1 to 6 atoms): 7 to 32 s each on 8 vCPUs (AMD EPYC).", "a search for forms and paths with the learned potential PET-OMat-S 1.0, which only proposes structures, 2 runs (97 atoms): 1,091 to 1,312 s each on 8 vCPUs (AMD EPYC, Intel Xeon).", "a stretch of the search for the lowest path, which is many r²SCAN relaxations and elastic bands, in our DFT code, 5 runs (97 atoms): 950 to 3,743 s each on 16 vCPUs (Intel Xeon).", "a search for forms and paths with the learned potential PET-MAD-S 1.6, which only proposes structures (97 atoms): 4,780 s on 8 vCPUs (AMD EPYC)."]}